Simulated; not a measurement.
{"formula": "Ca2Zn3In5", "space_group": "Ibam", "property": "plasma frequency and Fermi velocity", "method": {"name": "r²SCAN", "program": "The DFT code and BoltzTraP2 26.3.1", "known_error": "In our tests on 28 metals, its plasma frequencies missed the measured ones by 13% in the median and were mostly too high, most of all in the magnets Fe and FeSn, at 1.7 and 2.6 times the measured."}, "notes": ["BoltzTraP2 interpolated the bands from 4445 irreducible k-points. The sums over the Fermi surface are at 300 K, without spin–orbit coupling. The plasma frequency is Drude's, unscreened. All electrons are taken to have one mean free path λ, which isn't calculated. Correlations that make electrons heavier are left out."], "structure": {"cell": {"a": 12.049, "b": 12.455, "c": 6.257}, "sites": [["Ca", "8j", 0.257, 0.1307, 0], ["Zn", "4a", 0, 0, 0.25], ["Zn", "8j", 0.1389, 0.3749, 0], ["In", "4b", 0.5, 0, 0.25], ["In", "8g", 0, 0.2492, 0.25], ["In", "8j", 0.1472, 0.8893, 0]], "relaxed_in": "r²SCAN", "starting_structure": "a guess, made by putting other elements into a known structure and scaling its cell"}, "values": {"plasma_frequency_eV": 4.78, "rms_fermi_velocity_1e5_m_per_s": 8.6, "resistivity_times_mean_free_path_1e-16_ohm_m2": 19.9, "lowest_plasma_frequency_eV": 3.44, "highest_plasma_frequency_eV": 5.44, "resistivity_times_mean_free_path_along_best_axis_1e-16_ohm_m2": 16.0, "resistivity_times_mean_free_path_along_worst_axis_1e-16_ohm_m2": 32.9}, "ground_state": {"method": "r²SCAN", "program": "dft", "energy_above_hull_meV_per_atom": 45, "magnetic_order": "none"}, "notes_on_the_results": {"notes": ["The plasma frequency is 5.44 eV along c, 5.21 along b and 3.44 along a, with a root mean square of 4.78. On their own k-mesh, these sums have 0.28 states per eV and atom at the Fermi level.", "The resistivity times λ is 16.0 × 10⁻¹⁶ Ω m² along c, 17.2 along b and 32.9 along a, with a harmonic mean of 19.9."]}, "run_times": {"this_property": ["r²SCAN single point with band energies, 13 runs (20 atoms, 144 k-points): from 47 s (bands at 37 k-points) to 7.4 min (bands at 1,408 k-points) on 16 vCPUs, summing to 33 min.", "BoltzTraP2, band interpolation and Boltzmann transport, 5 runs (20 atoms): from 4 s (7 bands, 37 irreducible k-points) to 15 s (7 bands, 1,408 irreducible k-points) on 4 vCPUs (AMD EPYC), summing to 39 s.", "BoltzTraP2, band interpolation and Boltzmann transport (20 atoms, 8 bands, 4,445 irreducible k-points): 62 s on 32 vCPUs (AMD EPYC).", "Together these used 9.5 vCPU-hours."]}}